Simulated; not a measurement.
{"material": "amorphous Ge₃₂Sb₁₃Ga₆Se₄₉", "family": "chalcogenide glasses", "design": {"Ge": 32, "As": 0, "Sb": 13, "Si": 0, "Ga": 6, "chalcogens": {"Se": 100}}, "nominal_atomic_percent": {"Ge": 32, "Sb": 13, "Ga": 6, "Se": 49.0}, "method": "One small cell of this glass, which a learned potential quenched from the melt. r²SCAN-D3 in the DFT code relaxed the atoms without spin, in a cell whose volume the potential had set, and HSE06 was run on the result. A gap lies between a cell's highest filled and lowest empty levels at Γ. The gap without tail states leaves about four orbitals per hundred atoms out of each band. The formation energy is from the elements' crystals, with no correction. The quench is many orders of magnitude faster than any real melt's, and the glass has no hydrogen or pores, so a deposited film may be denser or lighter. This composition may crystallise or unmix when it is really melted. In tests r²SCAN-D3 lowered the potential's resting cells by 20 to 75 meV/atom, so the potential's structures are approximate.", "check_against_measurements": "None of these values has been checked against measurements.", "atoms_in_the_cell": {"Ga": 5, "Ge": 26, "Sb": 11, "Se": 40}, "shows_crystalline_order": false, "formation_energy_ev_per_atom": -0.172, "r2scan_gap_ev": 0.497, "r2scan_gap_without_tail_states_ev": 1.505, "hse06_gap_ev": 0.718, "hse06_gap_without_tail_states_ev": 1.867, "relaxation": {"converged": true, "steps": 10, "energy_change_ev": -1.85, "largest_force_left_ev_per_angstrom": 0.04}, "structure_from_the_learned_potential": {"cubic_cell_side_angstrom": 13.184, "positions_angstrom": {"Ga": [[3.377, 4.765, 11.727], [6.527, 2.142, 12.127], [0.503, 1.681, 5.439], [1.358, 12.639, 11.498], [0.549, 6.778, 1.351]], "Ge": [[10.643, 4.075, 2.777], [8.928, 10.43, 2.406], [1.913, 0.292, 4.036], [5.831, 5.094, 2.064], [7.655, 12.7, 10.07], [1.029, 0.198, 1.739], [5.352, 7.285, 7.251], [10.528, 7.69, 12.761], [1.08, 3.797, 1.099], [4.396, 11.321, 6.316], [9.76, 1.468, 5.708], [4.35, 1.772, 1.166], [12.021, 4.256, 6.28], [12.241, 11.668, 6.319], [2.54, 12.911, 7.527], [10.809, 5.692, 9.859], [6.812, 11.786, 7.06], [7.06, 8.686, 2.185], [13.054, 1.818, 0.282], [0.73, 10.153, 0.544], [3.855, 8.08, 0.314], [10.488, 11.95, 12.637], [10.409, 9.376, 9.82], [10.541, 2.192, 11.005], [2.027, 6.727, 6.514], [5.681, 8.251, 4.262]], "Sb": [[4.395, 9.919, 10.334], [0.872, 11.03, 4.377], [8.345, 4.538, 6.382], [3.918, 2.043, 7.015], [8.881, 5.5, 12.495], [5.857, 5.218, 8.953], [11.708, 8.006, 6.59], [3.413, 9.078, 7.755], [7.156, 7.1, 10.768], [4.479, 0.541, 4.614], [9.35, 11.839, 5.737]], "Se": [[2.548, 7.767, 2.251], [12.698, 11.045, 11.689], [11.836, 8.26, 1.494], [4.174, 10.119, 4.204], [9.203, 9.649, 12.135], [5.082, 6.037, 12.907], [10.193, 3.04, 7.63], [10.164, 9.682, 4.407], [4.437, 6.285, 5.188], [6.671, 12.913, 12.167], [8.088, 6.515, 1.74], [6.74, 0.758, 8.237], [10.074, 12.894, 10.247], [12.731, 5.964, 8.061], [3.124, 12.302, 9.846], [0.523, 7.806, 4.898], [0.486, 1.65, 11.193], [13.165, 0.442, 7.523], [10.659, 1.831, 0.347], [12.061, 7.673, 10.899], [8.112, 3.119, 10.639], [8.012, 12.37, 3.545], [3.343, 5.493, 9.457], [7.139, 8.475, 6.153], [10.275, 5.596, 4.897], [7.839, 2.57, 4.806], [4.067, 2.422, 11.833], [1.078, 5.413, 12.494], [3.155, 3.609, 2.287], [2.604, 12.179, 0.379], [7.317, 10.53, 9.105], [6.732, 2.819, 1.311], [12.516, 11.731, 2.303], [1.947, 3.491, 6.07], [2.441, 8.723, 11.685], [13.056, 4.908, 2.847], [11.538, 1.932, 4.083], [12.808, 9.996, 7.985], [5.63, 9.654, 0.513], [9.135, 7.329, 8.85]]}}, "structure_relaxed_by_dft": {"cubic_cell_side_angstrom": 13.184, "positions_angstrom": {"Ga": [[3.433, 4.646, 11.759], [6.565, 2.201, 12.202], [0.493, 1.773, 5.309], [1.34, 12.529, 11.514], [0.616, 6.684, 1.344]], "Ge": [[10.609, 4.131, 2.909], [9.161, 10.401, 2.34], [1.913, 0.255, 4.065], [5.813, 5.197, 2.103], [7.712, 12.729, 10.059], [0.985, 0.085, 1.764], [5.264, 7.422, 7.282], [10.311, 7.614, 12.808], [1.042, 3.574, 1.1], [4.434, 11.488, 6.357], [9.762, 1.53, 5.771], [4.492, 1.593, 1.288], [12.225, 4.605, 6.21], [12.243, 11.796, 6.202], [2.528, 12.92, 7.387], [10.527, 5.57, 10.049], [6.884, 11.778, 7.029], [7.056, 8.751, 2.354], [12.998, 1.664, 0.253], [0.604, 10.006, 0.66], [3.845, 8.053, 0.315], [10.461, 11.876, 12.53], [10.234, 9.237, 9.75], [10.623, 2.197, 10.869], [1.992, 6.589, 6.788], [5.61, 8.436, 4.345]], "Sb": [[4.141, 9.83, 10.226], [0.875, 10.971, 4.406], [8.482, 4.747, 6.287], [3.868, 2.112, 6.994], [8.746, 5.227, 12.23], [5.78, 5.286, 8.858], [11.918, 8.161, 6.706], [3.223, 9.099, 7.658], [6.979, 7.049, 10.818], [4.481, 0.665, 4.583], [9.428, 11.686, 5.697]], "Se": [[2.595, 7.679, 2.267], [12.717, 10.892, 11.684], [11.971, 8.244, 1.417], [4.33, 10.46, 4.203], [9.162, 9.713, 12.034], [5.082, 6.017, 12.904], [10.32, 3.293, 7.56], [10.101, 9.466, 4.449], [4.398, 6.466, 5.19], [6.806, 12.961, 12.22], [7.907, 6.546, 1.962], [6.979, 0.794, 8.197], [10.128, 12.891, 10.153], [12.888, 6.153, 8.127], [3.135, 12.31, 9.879], [0.544, 7.505, 4.973], [0.522, 1.566, 11.174], [12.983, 0.58, 7.36], [10.67, 2.037, 0.239], [11.85, 7.532, 10.93], [8.116, 3.079, 10.613], [8.361, 12.466, 3.479], [3.279, 5.306, 9.491], [7.15, 8.44, 6.203], [10.373, 5.882, 4.846], [7.907, 2.79, 4.736], [4.109, 2.343, 11.877], [1.095, 5.247, 12.513], [3.043, 3.353, 2.304], [2.613, 12.263, 0.366], [7.315, 10.572, 9.122], [6.77, 2.935, 1.346], [12.502, 11.604, 2.333], [1.825, 3.529, 6.243], [2.377, 8.551, 11.703], [13.148, 4.846, 2.834], [11.53, 2.001, 4.022], [13.051, 10.235, 7.871], [5.56, 9.61, 0.594], [8.917, 7.161, 8.874]]}}, "run_times": ["a learned potential's quench at 0.5 K/ps in LAMMPS, 4 melts to a run, 4 runs (400 atoms): 6,278 to 7,028 s each on 4 vCPUs (AMD EPYC).", "a learned potential's quench of 6 small cells in LAMMPS (82 atoms): 328 s on 4 vCPUs (AMD EPYC).", "r²SCAN-D3 relaxation, 6 runs (77 to 82 atoms): 137 to 348 s each on 16 vCPUs (AMD EPYC, Intel Xeon).", "r²SCAN-D3 single point, 6 runs (77 to 82 atoms): 13 to 20 s each on 16 vCPUs (AMD EPYC).", "HSE06 single point, 6 runs (77 to 82 atoms): 36 to 52 s each on 16 vCPUs (AMD EPYC)."]}